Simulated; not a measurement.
{"material": "amorphous Ge₁₂Sb₇Te₈₁", "family": "chalcogenide glasses", "design": {"Ge": 12, "As": 0, "Sb": 7, "Si": 0, "Ga": 0, "chalcogens": {"Te": 100}}, "nominal_atomic_percent": {"Ge": 12, "Sb": 7, "Te": 81.0}, "method": "One small cell of this glass, which a learned potential quenched from the melt. r²SCAN-D3 in the DFT code relaxed the atoms without spin, in a cell whose volume the potential had set, and HSE06 was run on the result. A gap lies between a cell's highest filled and lowest empty levels at Γ. The gap without tail states leaves about four orbitals per hundred atoms out of each band. The formation energy is from the elements' crystals, with no correction. The quench is many orders of magnitude faster than any real melt's, and the glass has no hydrogen or pores, so a deposited film may be denser or lighter. This composition may crystallise or unmix when it is really melted. In tests r²SCAN-D3 lowered the potential's resting cells by 20 to 75 meV/atom, so the potential's structures are approximate.", "check_against_measurements": "None of these values has been checked against measurements.", "atoms_in_the_cell": {"Ge": 9, "Sb": 6, "Te": 64}, "shows_crystalline_order": false, "formation_energy_ev_per_atom": 0.062, "r2scan_gap_ev": 0.235, "r2scan_gap_without_tail_states_ev": 0.793, "hse06_gap_ev": 0.353, "hse06_gap_without_tail_states_ev": 1.067, "relaxation": {"converged": true, "steps": 28, "energy_change_ev": -2.909, "largest_force_left_ev_per_angstrom": 0.051}, "structure_from_the_learned_potential": {"cubic_cell_side_angstrom": 14.119, "positions_angstrom": {"Ge": [[2.668, 5.082, 7.177], [5.837, 0.844, 2.434], [3.688, 8.932, 5.665], [0.359, 1.944, 7.41], [12.855, 7.93, 13.001], [0.839, 3.836, 4.041], [0.629, 10.512, 4.051], [6.101, 10.269, 7.886], [13.817, 0.15, 4.077]], "Sb": [[13.908, 13.346, 10.216], [8.902, 7.868, 7.034], [6.87, 3.541, 0.271], [3.547, 12.944, 7.71], [9.113, 9.837, 12.255], [2.486, 2.558, 10.522]], "Te": [[8.962, 2.624, 5.358], [5.313, 3.498, 10.692], [9.888, 10.578, 6.808], [8.091, 12.47, 11.904], [6.357, 9.472, 5.402], [2.208, 14.089, 13.795], [9.058, 12.799, 3.386], [2.031, 2.672, 13.367], [3.613, 6.108, 14.049], [8.244, 1.509, 1.692], [10.141, 10.284, 4.075], [0.567, 10.054, 9.979], [13.564, 12.214, 2.508], [9.864, 0.066, 6.102], [6.257, 2.477, 6.033], [3.051, 13.794, 10.412], [10.537, 10.383, 0.59], [13.653, 4.856, 2.014], [13.37, 5.533, 12.084], [11.156, 12.552, 9.576], [6.179, 1.584, 12.433], [13.4, 7.462, 5.803], [4.642, 3.093, 1.987], [11.957, 9.672, 11.204], [6.11, 9.383, 13.496], [4.735, 6.179, 8.382], [11.225, 7.165, 8.605], [11.639, 1.437, 3.303], [13.764, 10.188, 6.455], [12.863, 2.371, 1.015], [0.773, 9.053, 0.123], [7.397, 8.676, 9.518], [13.57, 13.48, 13.05], [8.888, 6.096, 11.857], [0.074, 8.148, 3.059], [6.454, 5.625, 6.329], [6.345, 12.84, 8.246], [4.727, 7.297, 2.215], [5.43, 11.396, 11.597], [10.27, 2.037, 11.913], [2.761, 5.512, 4.619], [10.285, 4.396, 13.612], [7.181, 11.358, 1.678], [8.292, 5.286, 3.415], [0.703, 6.252, 8.453], [7.418, 7.3, 1.537], [2.983, 2.412, 7.302], [5.619, 14.098, 4.867], [14.038, 13.592, 6.63], [3.467, 10.043, 8.287], [1.859, 1.49, 3.471], [1.822, 5.95, 11.04], [10.291, 6.83, 4.489], [13.203, 3.74, 6.005], [10.818, 4.461, 8.391], [2.263, 10.26, 12.146], [10.201, 0.918, 8.842], [5.134, 7.198, 11.98], [10.939, 7.626, 0.665], [8.337, 4.368, 9.77], [13.589, 2.151, 9.906], [10.546, 13.771, 13.332], [3.122, 11.169, 4.26], [5.03, 12.982, 0.964]]}}, "structure_relaxed_by_dft": {"cubic_cell_side_angstrom": 14.119, "positions_angstrom": {"Ge": [[2.9, 5.165, 7.311], [5.907, 1.085, 2.64], [3.771, 9.126, 5.25], [0.369, 2.12, 7.462], [12.527, 7.764, 13.105], [1.1, 3.739, 4.043], [0.647, 10.452, 3.805], [6.129, 10.453, 7.635], [13.79, 0.207, 4.023]], "Sb": [[13.981, 13.183, 10.062], [8.902, 7.746, 6.932], [7.097, 3.852, 0.585], [3.503, 13.058, 7.734], [8.857, 9.593, 12.974], [2.546, 2.266, 10.692]], "Te": [[8.927, 3.026, 5.686], [5.32, 3.537, 10.772], [9.617, 10.549, 7.158], [8.224, 12.331, 12.485], [6.508, 9.632, 5.218], [2.155, 13.504, 13.776], [8.975, 12.151, 2.77], [2.43, 2.131, 13.563], [4.323, 5.473, 13.616], [8.346, 1.635, 1.872], [10.972, 11.154, 4.85], [0.252, 10.261, 9.849], [13.374, 12.239, 2.488], [9.871, 0.441, 5.644], [6.151, 2.617, 5.923], [3.043, 13.394, 10.575], [9.891, 9.628, 1.523], [0.153, 4.711, 1.819], [13.339, 5.457, 12.07], [11.142, 12.633, 9.596], [6.525, 1.95, 12.633], [13.126, 7.514, 5.86], [4.863, 3.455, 2.364], [11.378, 9.652, 11.684], [5.113, 9.517, 13.224], [4.942, 6.477, 8.162], [11.144, 7.222, 8.724], [11.732, 1.563, 3.027], [13.699, 10.317, 6.288], [13.369, 2.256, 0.862], [0.231, 9.264, 0.169], [7.34, 9.042, 9.489], [13.629, 13.289, 12.919], [8.877, 5.644, 11.86], [0.021, 8.035, 3.035], [6.534, 5.833, 5.798], [6.326, 13.003, 8.293], [4.259, 7.206, 1.664], [5.582, 11.224, 11.005], [10.477, 1.578, 11.829], [2.877, 5.523, 4.753], [10.491, 3.936, 13.486], [6.154, 11.54, 2.399], [8.176, 5.725, 3.233], [0.864, 6.258, 8.519], [6.982, 7.906, 1.923], [3.017, 2.438, 7.449], [5.953, 14.059, 5.012], [13.816, 13.759, 6.641], [3.501, 10.095, 7.894], [2.038, 1.316, 3.622], [1.796, 5.914, 11.134], [10.457, 7.013, 4.555], [13.278, 3.777, 5.859], [10.992, 4.507, 8.386], [1.904, 9.904, 12.018], [10.065, 0.755, 8.503], [5.366, 7.259, 11.65], [10.8, 6.877, 0.712], [8.45, 4.18, 9.62], [13.701, 2.319, 9.934], [10.411, 13.706, 13.703], [3.085, 11.325, 3.784], [5.39, 13.528, 0.641]]}}, "run_times": ["a learned potential's quench at 0.5 K/ps in LAMMPS, 4 melts to a run, 4 runs (400 atoms): 3,941 to 5,256 s each on 4 vCPUs (AMD EPYC, Intel Xeon).", "a learned potential's quench of 6 small cells in LAMMPS (82 atoms): 263 s on 4 vCPUs (AMD EPYC).", "r²SCAN-D3 relaxation, 6 runs (78 to 83 atoms): 238 to 912 s each on 16 vCPUs (AMD EPYC, Intel Xeon).", "r²SCAN-D3 single point, 6 runs (78 to 83 atoms): 11 to 34 s each on 16 vCPUs (AMD EPYC, Intel Xeon).", "HSE06 single point, 6 runs (78 to 83 atoms): 42 to 105 s each on 16 vCPUs (AMD EPYC, Intel Xeon)."]}